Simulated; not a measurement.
{"reaction": "Ni(dmap)2 + H → Ni(CH3N(CH3)CH2C(CH3)O)(dmap) + H2", "what": "Abstraction in the gas: H takes H from C.", "abbreviations": {"dmap": "1-dimethylamino-2-propoxide, C5H12NO"}, "about": "One reaction of two uncharged molecules in the gas. The first is a precursor for atomic layer or chemical vapour deposition, a fragment of one or the product of its earlier exchanges, and the other a co-reactant, etchant, by-product or radical that it may meet. Such reactions run where doses overlap, and are only analogues of those on a surface. The reaction was listed by rule, so the same pair may react faster in another way, and its molecules may never have been made. Each is taken as a monomer, though some, such as BH3 and many of Al's, dimerise. Formulas show which atoms are joined, and no multiple bonds.", "method": {"program": "PySCF 2.15.1, in Gaussian basis sets with density fitting. Elements beyond Kr have scalar-relativistic core potentials, and lighter ones no relativity.", "search": "The learned potential OrbMol-v2 searched each molecule's shapes, conformers and spins. It sought the path from random guesses with the bonds half made, and by drawing the free molecules together, and followed each saddle down on both sides. Isomers of one complex are taken to interconvert freely.", "structures": "The lowest few forms of each molecule and the lowest path's saddles were relaxed in ωB97X-D3(BJ), in def2-TZVP with def2-SVP on C and H. So were that path's intermediates, and the reactants' complex and the deepest one where the potential binds them by over 34 kJ/mol, in one whole spin. That functional also gave the harmonic vibrations (by finite differences), the dipoles, the Mayer bond orders and the Hirshfeld charges, whose free atoms are spherical, spin-restricted Hartree–Fock ones.", "energies": "Single points on those structures in def2-TZVPD, with no counterpoise correction. ωB97M-V is the main method, and each molecule has the spin that is lowest in it. Open shells are unrestricted, and so is a singlet saddle, pair's complex or molecule with a partly filled d shell, where ωB97X-D3(BJ) finds that lower. Those states were tested for stability only in that functional, from which the others start. The d⁰ molecules of Cr, Ru and Os were tested too, unless a doubt says otherwise, but are taken as open shells only where all four functionals prefer that by 8 kJ/mol or more, since exact exchange favours it. Other singlet molecules are restricted and untested. r²SCAN has no exact exchange, and usually puts barriers too low. Spin–orbit coupling is left out, but for the levels of free O, OH and halogen atoms, which are from separate first-order PBE0 runs in our DFT code.", "thermal_terms": "Ideal gases at 1 bar, of rigid rotors with unscaled harmonic vibrations, each in one conformer. The entropy of modes under about 100 cm⁻¹ is damped by Grimme's formula. All the methods share these terms.", "rates": "Transition-state theory from the free reactants over each saddle, with Eckart's tunnelling. That is in series with their meeting, as hard spheres 5 Å across, and with the products' parting, by detailed balance with such a meeting (or for a single product, with its falling apart at kT/h). They're forward rates, in the limit of high pressure, with any complex in a steady state. An error of 10 kJ/mol changes one eightfold at 300 °C. The shared entropies' error can be tenfold too, and isn't in the spread."}, "known_errors": ["Against measurements on small molecules, ωB97M-V missed three of our five marks. Its reaction enthalpies are off by 7 kJ/mol on average (8%) in 27 cases with no transition metal, which passed, and by 20 (24%) in 14 with one, which missed. Its 16 rates of abstraction are off threefold on average, which passed. Its 12 other rates are off twentyfold, and their changes between like cases by 106%, which missed. The worst are its only two of transition metals: Ti(NMe2)4 with NH3 is ten million times too slow, for no known reason, and Fe(CO)4 with H2, which changes spin, 20,000 times too fast. Its 20 activation energies are off by 7 kJ/mol (42%), which missed. In that order CCSD(T), which lacks that Ti case, is off by 6%, 16%, elevenfold, eightfold and 21%. Four more cases have no calculated rate. Nearly all the rates are of silanes and germanes, and none is of Mo, W, Ru, Rh or Ir, nor of an exchange between centres, a silylation, an addition to an oxo or a transfer of O.", "In 47 random cases with a rate, most of them small, a separate search from other random starts gave one over ten times higher in 1 (2%), by 300,000 times, and over ten times lower in 2.", "DFT refines only the potential's lowest saddle for a stage, unless that fails. "], "molecules": {"Ni(dmap)2": {"spin": "singlet", "other_spins_over_it_kJ_mol": {"triplet": {"ωB97M-V": 12.9, "PW6B95-D3(BJ)": 12.9, "PBE0-D3(BJ)": 5.3, "r²SCAN-D4": 21.1}}, "reacting_bonds": ["C–H 1.12 Å, order 0.91"], "charges_e": ["Ni +0.17", "C +0.00"], "dipole_D": 0.41, "symmetry_number": 2}, "H": {"spin": "doublet", "dipole_D": 0.0, "symmetry_number": 1}, "Ni(CH3N(CH3)CH2C(CH3)O)(dmap)": {"spin": "doublet", "other_spins_over_it_kJ_mol": {"quartet": {"ωB97M-V": 46.0, "PW6B95-D3(BJ)": 45.8, "PBE0-D3(BJ)": 27.7, "r²SCAN-D4": 28.5}}, "charges_e": ["Ni -0.02"], "dipole_D": 7.06, "symmetry_number": 1}, "H2": {"spin": "singlet", "reacting_bonds": ["H–H 0.76 Å, order 1.00"], "dipole_D": 0.0, "symmetry_number": 2}}, "reaction_enthalpy_at_298_K_kJ_mol": {"ωB97M-V": -93.6, "PW6B95-D3(BJ)": -102.3, "PBE0-D3(BJ)": -84.5, "r²SCAN-D4": -83.3, "range": "19.0 kJ/mol, 21% of their mean size", "signs": "agree"}, "of_which_zero_point_kJ_mol": -15.3, "reaction_entropy_at_298_K_J_mol_K": 62.6, "ωB97M-V_reaction_free_energy_at_1_bar_kJ_mol": {"100 °C": -116.3, "200 °C": -121.8, "300 °C": -127.2, "400 °C": -132.5}, "paths": [{"whole_spin": "doublet", "tries": 208, "path": "The lowest found. A lower one may exist.", "stages": [{"saddle_between": "the reactants' complex and the products' complex, by descents on the potential, whose saddle is like this one", "imaginary_mode_cm-1": "414i", "enthalpy_over_the_free_reactants_at_298_K_kJ_mol": {"ωB97M-V": 2.5, "PW6B95-D3(BJ)": -7.1, "PBE0-D3(BJ)": -9.6, "r²SCAN-D4": -28.3, "range": "30.8 kJ/mol, 259% of their mean size", "signs": "differ"}, "of_which_zero_point_kJ_mol": -1.5, "entropy_at_298_K_J_mol_K": -85.6, "parting": ["C–H 1.16 Å, order 0.79"], "forming": ["H–H 1.40 Å, order 0.12"], "charge_on_the_first_reactants_atoms_e": 0.03, "spin_on_them": 0.27, "structure_Å": "Ni 0.00 0.00 0.00; C -0.34 -0.37 -4.03; H 0.32 -0.04 -4.85; H -1.27 0.23 -4.06; H -0.61 -1.42 -4.20; C 0.32 -0.23 -2.67; H 1.30 -0.85 -2.74; O -0.48 -0.69 -1.65; C 0.73 1.21 -2.36; H -0.16 1.85 -2.49; H 1.53 1.60 -3.01; N 1.12 1.30 -0.93; C 2.52 0.86 -0.73; H 2.72 0.86 0.35; H 2.65 -0.15 -1.13; H 3.22 1.55 -1.25; C 0.96 2.66 -0.41; H -0.09 2.97 -0.53; H 1.19 2.66 0.66; H 1.61 3.37 -0.95; C 0.07 0.58 4.00; H -0.70 1.36 3.92; H 1.03 1.08 4.22; H -0.18 -0.08 4.85; C 0.18 -0.19 2.69; H 0.95 -0.98 2.83; O 0.51 0.66 1.64; C -1.14 -0.87 2.34; H -1.94 -0.12 2.38; H -1.41 -1.71 3.01; N -1.06 -1.35 0.93; C -0.31 -2.61 0.83; H 0.69 -2.49 1.27; H -0.84 -3.42 1.36; H -0.20 -2.86 -0.23; C -2.40 -1.53 0.35; H -2.96 -2.30 0.90; H -2.94 -0.58 0.40; H -2.29 -1.81 -0.70; H 2.43 -1.63 -2.99"}], "lowest_complexes_found": [{"what": "the reactants' complex", "enthalpy_over_the_free_reactants_at_298_K_kJ_mol": {"ωB97M-V": -84.0, "PW6B95-D3(BJ)": -82.7, "PBE0-D3(BJ)": -85.7, "r²SCAN-D4": -118.1, "range": "35.4 kJ/mol, 38% of their mean size", "signs": "agree"}, "entropy_at_298_K_J_mol_K": -85.6, "parting": ["C–H 1.11 Å, order 0.91"], "forming": ["H–H 2.87 Å, order 0.00"], "other_bonds_between_the_two": ["Ni–H 1.44 Å, order 0.91"], "charge_on_the_first_reactants_atoms_e": 0.04, "spin_on_them": 0.96}]}], "rates": {"°C": [100, 200, 300, 400], "log10_rate_constant_cm3_per_molecule_and_s": {"ωB97M-V": [-11.2, -11.0, -10.8, -10.6], "PW6B95-D3(BJ)": [-9.9, -9.9, -9.9, -9.9], "PBE0-D3(BJ)": [-9.6, -9.7, -9.7, -9.7], "r²SCAN-D4": [-8.7, -8.6, -8.7, -8.7], "range": [2.5, 2.4, 2.1, 1.9]}, "ωB97M-V_log10_chance_per_collision": [-2.5, -2.3, -2.2, -2.1], "ωB97M-V_limited_at_300_°C_by": "a saddle", "ωB97M-V_tunnelling_factor_at_the_highest_saddle": [1.1, 1.1, 1.0, 1.0]}, "run_times": ["search over shapes, conformers and spins, with the learned potential OrbMol-v2, 2 runs (38 to 39 atoms): 148 to 266 s each on 16 vCPUs (AMD EPYC, Intel Xeon).", "ωB97X-D3(BJ) relaxations and vibrations, and single points in four functionals, in PySCF (39 atoms): 8,293 s on 32 vCPUs (AMD EPYC).", "ωB97X-D3(BJ) relaxations and vibrations, and single points in four functionals, in PySCF, 2 runs (1 to 2 atoms): 3 to 8 s each on 4 vCPUs (AMD EPYC).", "ωB97X-D3(BJ) relaxations and vibrations, and single points in four functionals, in PySCF (38 atoms): 22,411 s on 16 vCPUs (AMD EPYC).", "search over shapes, conformers and spins, with the learned potential OrbMol-v2 (2 atoms): 12 s on 4 vCPUs (Intel Xeon).", "search for a reaction's path, with the learned potential OrbMol-v2, 2 runs (40 atoms): 2,622 to 3,015 s each on 16 vCPUs (AMD EPYC).", "ωB97X-D3(BJ) saddle search and vibrations, and single points in four functionals, in PySCF (40 atoms): 10,502 s on 32 vCPUs (AMD EPYC).", "ωB97X-D3(BJ) relaxation of a complex, its vibrations, and single points in four functionals, in PySCF (40 atoms): 8,073 s on 32 vCPUs (Intel Xeon)."]}